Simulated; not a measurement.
{"property": "local vibrational modes of a defect", "host": "bixbyite In₂O₃", "formula": "In2O3", "defect": "N on a site of O paired with Zr on a site of In", "symbol": "N_O–Zr_In", "charge": "0", "space_group_of_the_host": "Ia-3", "series": ["Local modes of N on a site of O paired with another defect, in bixbyite In₂O₃", "Local modes of N_O–Zr_In in bixbyite In₂O₃, by charge", "Local modes of N_O–Zr_In(0) across hosts"], "method": "Every value is calculated by DFT, and not measured, in the plane-wave PAW program VASP 6.6.1, and is in the meta-GGA r²SCAN unless it's under another method's name. The cell has 80 sites, on the lattice of r²SCAN in our DFT code, with one mean-value k-point, a cutoff of 500 eV and the PAW files In_d, N_GW_new, O_GW_new and Zr_sv_GW. Each run began with a rough one in PBEsol. The form and spin that it starts from were the lowest at this charge in HSE06, in a search of many sites, shapes and spins in our DFT code, on an earlier build, in which this charge is stable for some Fermi levels. That leaves out states whose carrier spreads into the host's bands. Such a search misses a lower form in about 4% of cases. r²SCAN relaxed that start, and moved the light atom (N#1) by ±0.02 Å along three axes. The other force constants began as the perfect supercell's in r²SCAN, with guessed springs for new bonds. Those that a local mode needs were then calculated, by further moves along it, until at least 95% of it lay along calculated moves. That analysis is by our own code. To compare methods, the screened hybrid HSE06 and the GGAs PBEsol and RPBE were each set to relax the defect in that cell, and to move it there along the highest of those modes, up to three (only the highest of a degenerate set), allowing for a small change in their shape. All keep that one lattice. Each method's own would change its values. There is no dispersion term, spin–orbit coupling, temperature or zero-point expansion of the lattice.", "lab_check": "For modes of heavier atoms, r²SCAN passed a check against 45 measured lines in semiconductors, with none in an oxide. It found no mode for one. Its harmonic values of the rest were 2.0% off on average and 9% at worst, and its changes between defects in one host were 8% off, with the right sign in 269 of the 270 that were over 3%. HSE06 was about 2% off, and PBEsol and RPBE 3 to 4% too low. Over both H and heavier atoms, 45 isotope shifts were 4.6% off. Most of the measured lines were read in abstracts, reviews and tables, and no mode in a gap of the host's bands was among them.", "known_error": "In 95 defects in oxides, nitrides and other crystals with wide gaps, a cell of about twice this size changed local modes by 0.5% on average and 2.6% at most, but for one that relaxed otherwise. A 2×2×2 k-mesh changed those of about 120 defects by 0.2% on average and 3% at most. Harder PAW files at 950 eV changed 115 defects' modes by 0.5% on average and 7% at most. Moving every atom changed three defects' by at most 0.2%. A mode near a band's edge can count as local in one cell and not in another, and one can be missed if it's weakly localised, above all in a gap, or if it lies mostly on a displaced neighbour. Under 1,000 cm⁻¹ HSE06's values, which come from its forces, are now and then rough. ", "definitions": "A local mode here lies outside the perfect crystal's phonon bands (over 1% above their top, or in a gap and 2.5% clear of them), and has at least 30% of its kinetic energy on the light atoms and their neighbours. The defect's other atoms may have modes of their own, which are given apart, and only where they were calculated and lie over 2% above the bands. The point group is that of the atoms within about 3 Å of the defect, to 0.05 Å. Modes that it makes degenerate are given as one, at their mean, since the cell's shape and its k-points can split them, and can lower the point group too. Wavenumbers are harmonic unless they're called anharmonic, and are for each element's commonest isotope. Whether a mode shows in infrared absorption or Raman scattering isn't calculated. A light atom's force constants and own wavenumbers are with every other atom held, along its three principal axes, and aren't lines of a spectrum. Its quartiles are those of the wavenumbers among which its kinetic energy along that axis is shared once all atoms move. Inside the host's bands these are rough, since they rest mostly on the perfect crystal's force constants, and are no sharp lines. A small v is a vacancy.", "notes": ["The perfect host's force constants were calculated with the PAW file In_d_GW in place of In_d."], "structure_in_r²SCAN": {"shape": "One N lies on a 4-fold site of O, with 1 Zr at 2.07 Å and 3 In at 2.13 to 2.21 Å. One Zr lies on a 6-fold site of In, with 1 N at 2.07 Å and 5 O at 2.09 to 2.24 Å. Those two atoms are 2.07 Å apart.", "point_group": "C1", "atoms_Å": {"N#1": "0.000 0.000 0.000", "Zr#2": "1.459 -0.715 1.280", "In#3": "-1.024 -1.050 -1.547", "In#4": "-1.050 1.432 1.256", "In#5": "1.129 1.447 -1.229"}, "largest_force_left_eV/Å": 0.002}, "electrons_in_r²SCAN": {"net_spin_μB": 0, "least_gap_within_one_spin_at_the_k_point_eV": 2.06, "energies_of_other_net_spins_above_it_unrelaxed_eV": {"2 μB": 2.2}}, "top_of_the_host's_phonon_bands_in_r²SCAN": "628 cm⁻¹, from the force constants of a perfect cell of 160 sites. Those lack the long-range field of the longest longitudinal optical waves, which may lie higher, or in a gap. Without that field a gap among the optical bands can also close, and a mode in it then isn't listed.", "local_modes": [{"r²SCAN_wavenumber_cm⁻¹": 708, "degeneracy": 1, "lies": "13% above the host's phonon bands", "shares_of_its_kinetic_energy": {"N#1": 0.72}, "moves_for_a_longest_of_1": {"N#1": "-0.61 -0.07 -0.79", "Zr#2": "0.05 -0.01 0.04"}, "changes_of_bonds_with_those_moves": {"N#1–Zr#2": 0.96, "N#1–In#3": -0.94, "N#1–In#4": 0.22}, "direction_of_N#1's_move": "8° from a ⟨110⟩ direction", "isotopes_in_r²SCAN": [{"change": "¹⁵N in place of ¹⁴N at N#1", "wavenumber_cm⁻¹": 691, "shift_cm⁻¹": -16.7}], "by_method_cm⁻¹": {"r²SCAN": 708, "HSE06": 711, "PBEsol": 686, "RPBE": 707}, "methods'_range_as_%_of_their_mean": 3.5}], "light_atoms_in_r²SCAN": [{"atom": "N#1", "neighbours_Å": {"Zr#2": 2.069, "In#3": 2.132, "In#4": 2.175, "In#5": 2.209}, "principal_axes": [{"axis": "-0.58 -0.16 -0.80", "force_constant_eV/Å²": 22.0, "own_wavenumber_cm⁻¹": 654, "quartiles_cm⁻¹": [620, 710, 710]}, {"axis": "-0.54 0.81 0.23", "force_constant_eV/Å²": 13.9, "own_wavenumber_cm⁻¹": 519, "quartiles_cm⁻¹": [460, 540, 600]}, {"axis": "0.61 0.57 -0.55", "force_constant_eV/Å²": 11.1, "own_wavenumber_cm⁻¹": 465, "quartiles_cm⁻¹": [390, 480, 550]}]}], "bonds_by_method_Å": {"N#1–Zr#2": {"r²SCAN": 2.069, "HSE06": 2.069, "PBEsol": 2.073, "RPBE": 2.063}}, "host_crystal": {"primitive_cell_Å": ["5.0785 5.0785 5.0785", "5.0785 -5.0785 -5.0785", "-5.0785 5.0785 -5.0785"], "supercell_matrices": {"80 sites": [[1, 0, 1], [0, 1, 1], [-1, -1, 0]]}}, "run_times": ["r²SCAN relaxation, force constants and local modes, in VASP, in the small cell (80 atoms): 2,666 s on 16 vCPUs (AMD EPYC).", "HSE06 relaxation and displacements, in VASP, in the small cell (80 atoms): 2,343 s on 32 vCPUs (AMD EPYC).", "PBEsol relaxation and displacements, in VASP, in the small cell (80 atoms): 318 s on 16 vCPUs (AMD EPYC).", "RPBE relaxation and displacements, in VASP, in the small cell (80 atoms): 584 s on 16 vCPUs (AMD EPYC).", "r²SCAN single point at another spin, in VASP, in the small cell (80 atoms): 162 s on 16 vCPUs (AMD EPYC)."]}